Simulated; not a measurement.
{"series": "Au clusters on bare GaAs(110)", "what_changes": "the number of atoms", "about": "These values are gathered from the members' own records, and the series may have further members that aren't given here. A pair of members is compared in the methods that have both. The methods disagree on it if two put it in opposite orders, each by more than any stated margin, and it's otherwise too close to tell if one is within that margin. Signs are counted likewise. A percentage is null where the mean size is within the margin. Agreement between methods doesn't show that they're right.", "quantities": [{"quantity": "binding of the last atom, against a lone adatom, in eV", "methods_and_checks": ["Slab DFT in our DFT code, on the lowest flat and heaped clusters that a search with learned potentials and DFT found. Each semilocal method relaxed those, and any hybrid's or VASP's values are single points. A positive binding is a gain. One that breaks or much stretches a bond of the slab counts as reacted, and is used only where no other was found, or where most clusters react. A cluster is heaped if an atom sits on top of others, or stands over 1.2 Å above one and clearly further from the slab, so an upright one counts. Any other is called flat, and can be tilted, puckered or even three-dimensional. Either may be a saddle. This method missed our own marks against measurements. In r²SCAN+rVV10, dimers' binding on metals had a median error of 47% (0.09 eV; always guessing the measured median gives 34%), too strong in 6 of 14, with the right sign in 10 of 11 changes over 0.1 eV. Lone atoms' binding, nearly all on metals, had a median error of 26% (0.53 eV; always guessing the measured median gives 15%), too strong in 21 of 26, with the right sign in 48 of 62 changes over 0.1 eV. Whether the flat cluster of six is the lower gave the observed wetting in 50 of 59 pairs, and wrongly said 'wets' in 9 and 'does not wet' in 0, while guessing that metals alone are wetted gets 50. No nitride, silica or passivated face was among these. The search can miss a form's lowest cluster, and the slab, its mesh or a sheet's cell can be too small. A search of twice the effort from another seed, on 25 random pairs whose surface mostly stays intact, ended over 0.1 eV lower for 8 of 129 structures and as much higher for 1 (by at most 1.2 eV, or 11% of that one's binding against free atoms). It found 6 forms that the first hadn't, and missed 3. With a denser mesh (and a metal one layer thicker) or a wider sheet, the binding per atom of 12 clusters of four against free atoms moved by at most 0.09 eV (2%). Heaped less flat moved by at most 0.11 eV (10% of its mean size), but for one case whose new search missed the lowest heap, by 2.0 eV."], "members": [{"member": "2 atoms", "r²SCAN+rVV10": 0.96, "PBEsol": 1.09, "rev-vdW-DF2": 0.9, "HSE06+D3(BJ)": 1.0}, {"member": "3 atoms", "r²SCAN+rVV10": 0.78, "PBEsol": 0.74, "rev-vdW-DF2": 0.65}, {"member": "4 atoms", "note": "Its flat form's atoms differ in height by 0.9 Å, so that form isn't a level layer.", "r²SCAN+rVV10": 0.63, "PBEsol": 0.39, "rev-vdW-DF2": 0.44}, {"member": "5 atoms", "note": "Its flat form's atoms differ in height by 0.9 Å, so that form isn't a level layer. Its own record lists doubts.", "r²SCAN+rVV10": 0.53, "PBEsol": 0.45, "rev-vdW-DF2": 0.43}, {"member": "6 atoms", "note": "Its flat form's atoms differ in height by 0.9 Å, so that form isn't a level layer. Its own record lists doubts.", "r²SCAN+rVV10": 1.13, "PBEsol": 1.23, "rev-vdW-DF2": 0.99}], "agreement": {"margin": 0.05, "all methods": {"on_each_member's_sign": {"agree": 5, "disagree": 0}, "on_each_pair's_order": {"agree": 9, "disagree": 1}}, "PBEsol against r²SCAN+rVV10": {"on_each_member's_sign": {"agree": 5, "disagree": 0}, "on_each_pair's_order": {"agree": 9, "disagree": 1}, "mean_difference": -0.026, "mean_absolute_difference_as_percent_of_the_mean_size": 14.6, "mean_absolute_difference_in_changes_between_members_as_percent_of_their_mean_size": 60.1}, "rev-vdW-DF2 against r²SCAN+rVV10": {"on_each_member's_sign": {"agree": 5, "disagree": 0}, "on_each_pair's_order": {"agree": 9, "disagree": 0, "too_close_to_tell": 1}, "mean_difference": -0.124, "mean_absolute_difference_as_percent_of_the_mean_size": 15.4, "mean_absolute_difference_in_changes_between_members_as_percent_of_their_mean_size": 19.6}}}, {"quantity": "energy per atom over the bulk metal, in eV", "methods_and_checks": ["Slab DFT in our DFT code, on the lowest flat and heaped clusters that a search with learned potentials and DFT found. Each semilocal method relaxed those, and any hybrid's or VASP's values are single points. A positive binding is a gain. One that breaks or much stretches a bond of the slab counts as reacted, and is used only where no other was found, or where most clusters react. A cluster is heaped if an atom sits on top of others, or stands over 1.2 Å above one and clearly further from the slab, so an upright one counts. Any other is called flat, and can be tilted, puckered or even three-dimensional. Either may be a saddle. This method missed our own marks against measurements. In r²SCAN+rVV10, dimers' binding on metals had a median error of 47% (0.09 eV; always guessing the measured median gives 34%), too strong in 6 of 14, with the right sign in 10 of 11 changes over 0.1 eV. Lone atoms' binding, nearly all on metals, had a median error of 26% (0.53 eV; always guessing the measured median gives 15%), too strong in 21 of 26, with the right sign in 48 of 62 changes over 0.1 eV. Whether the flat cluster of six is the lower gave the observed wetting in 50 of 59 pairs, and wrongly said 'wets' in 9 and 'does not wet' in 0, while guessing that metals alone are wetted gets 50. No nitride, silica or passivated face was among these. The search can miss a form's lowest cluster, and the slab, its mesh or a sheet's cell can be too small. A search of twice the effort from another seed, on 25 random pairs whose surface mostly stays intact, ended over 0.1 eV lower for 8 of 129 structures and as much higher for 1 (by at most 1.2 eV, or 11% of that one's binding against free atoms). It found 6 forms that the first hadn't, and missed 3. With a denser mesh (and a metal one layer thicker) or a wider sheet, the binding per atom of 12 clusters of four against free atoms moved by at most 0.09 eV (2%). Heaped less flat moved by at most 0.11 eV (10% of its mean size), but for one case whose new search missed the lowest heap, by 2.0 eV."], "members": [{"member": "2 atoms", "r²SCAN+rVV10": 0.87, "PBEsol": 0.68, "rev-vdW-DF2": 0.68}, {"member": "3 atoms", "r²SCAN+rVV10": 0.77, "PBEsol": 0.62, "rev-vdW-DF2": 0.61}, {"member": "4 atoms", "note": "Its flat form's atoms differ in height by 0.9 Å, so that form isn't a level layer.", "r²SCAN+rVV10": 0.76, "PBEsol": 0.67, "rev-vdW-DF2": 0.63}, {"member": "5 atoms", "note": "Its flat form's atoms differ in height by 0.9 Å, so that form isn't a level layer. Its own record lists doubts.", "r²SCAN+rVV10": 0.77, "PBEsol": 0.69, "rev-vdW-DF2": 0.64}, {"member": "6 atoms", "note": "Its flat form's atoms differ in height by 0.9 Å, so that form isn't a level layer. Its own record lists doubts.", "r²SCAN+rVV10": 0.68, "PBEsol": 0.58, "rev-vdW-DF2": 0.56}], "agreement": {"margin": 0.04, "all methods": {"on_each_member's_sign": {"agree": 5, "disagree": 0}, "on_each_pair's_order": {"agree": 4, "disagree": 0, "too_close_to_tell": 6}}, "PBEsol against r²SCAN+rVV10": {"on_each_member's_sign": {"agree": 5, "disagree": 0}, "on_each_pair's_order": {"agree": 4, "disagree": 0, "too_close_to_tell": 6}, "mean_difference": -0.122, "mean_absolute_difference_as_percent_of_the_mean_size": 15.8, "mean_absolute_difference_in_changes_between_members_as_percent_of_their_mean_size": 71.8}, "rev-vdW-DF2 against r²SCAN+rVV10": {"on_each_member's_sign": {"agree": 5, "disagree": 0}, "on_each_pair's_order": {"agree": 6, "disagree": 0, "too_close_to_tell": 4}, "mean_difference": -0.146, "mean_absolute_difference_as_percent_of_the_mean_size": 19.0, "mean_absolute_difference_in_changes_between_members_as_percent_of_their_mean_size": 43.6}}}, {"quantity": "heaped less flat, for the whole cluster (positive if flat is lower), in eV", "methods_and_checks": ["Slab DFT in our DFT code, on the lowest flat and heaped clusters that a search with learned potentials and DFT found. Each semilocal method relaxed those, and any hybrid's or VASP's values are single points. A positive binding is a gain. One that breaks or much stretches a bond of the slab counts as reacted, and is used only where no other was found, or where most clusters react. A cluster is heaped if an atom sits on top of others, or stands over 1.2 Å above one and clearly further from the slab, so an upright one counts. Any other is called flat, and can be tilted, puckered or even three-dimensional. Either may be a saddle. This method missed our own marks against measurements. In r²SCAN+rVV10, dimers' binding on metals had a median error of 47% (0.09 eV; always guessing the measured median gives 34%), too strong in 6 of 14, with the right sign in 10 of 11 changes over 0.1 eV. Lone atoms' binding, nearly all on metals, had a median error of 26% (0.53 eV; always guessing the measured median gives 15%), too strong in 21 of 26, with the right sign in 48 of 62 changes over 0.1 eV. Whether the flat cluster of six is the lower gave the observed wetting in 50 of 59 pairs, and wrongly said 'wets' in 9 and 'does not wet' in 0, while guessing that metals alone are wetted gets 50. No nitride, silica or passivated face was among these. The search can miss a form's lowest cluster, and the slab, its mesh or a sheet's cell can be too small. A search of twice the effort from another seed, on 25 random pairs whose surface mostly stays intact, ended over 0.1 eV lower for 8 of 129 structures and as much higher for 1 (by at most 1.2 eV, or 11% of that one's binding against free atoms). It found 6 forms that the first hadn't, and missed 3. With a denser mesh (and a metal one layer thicker) or a wider sheet, the binding per atom of 12 clusters of four against free atoms moved by at most 0.09 eV (2%). Heaped less flat moved by at most 0.11 eV (10% of its mean size), but for one case whose new search missed the lowest heap, by 2.0 eV."], "members": [{"member": "3 atoms", "r²SCAN+rVV10": 1.57, "PBEsol": 1.66, "rev-vdW-DF2": 1.45}, {"member": "4 atoms", "note": "Its flat form's atoms differ in height by 0.9 Å, so that form isn't a level layer.", "r²SCAN+rVV10": 0.7, "PBEsol": 0.66, "rev-vdW-DF2": 0.54, "HSE06+D3(BJ)": 0.7}, {"member": "5 atoms", "note": "Its flat form's atoms differ in height by 0.9 Å, so that form isn't a level layer. Its own record lists doubts.", "r²SCAN+rVV10": 0.46, "PBEsol": 0.26, "rev-vdW-DF2": 0.35}, {"member": "6 atoms", "note": "Its flat form's atoms differ in height by 0.9 Å, so that form isn't a level layer. Its own record lists doubts.", "r²SCAN+rVV10": 0.25, "PBEsol": 0.34, "rev-vdW-DF2": 0.22, "HSE06+D3(BJ)": 0.39}], "agreement": {"margin": 0.05, "all methods": {"on_each_member's_sign": {"agree": 4, "disagree": 0}, "on_each_pair's_order": {"agree": 5, "disagree": 1}}, "PBEsol against r²SCAN+rVV10": {"on_each_member's_sign": {"agree": 4, "disagree": 0}, "on_each_pair's_order": {"agree": 5, "disagree": 1}, "mean_difference": -0.015, "mean_absolute_difference_as_percent_of_the_mean_size": 14.1, "mean_absolute_difference_in_changes_between_members_as_percent_of_their_mean_size": 23.8}, "rev-vdW-DF2 against r²SCAN+rVV10": {"on_each_member's_sign": {"agree": 4, "disagree": 0}, "on_each_pair's_order": {"agree": 6, "disagree": 0}, "mean_difference": -0.105, "mean_absolute_difference_as_percent_of_the_mean_size": 14.1, "mean_absolute_difference_in_changes_between_members_as_percent_of_their_mean_size": 9.5}, "HSE06+D3(BJ) against r²SCAN+rVV10": {"on_each_member's_sign": {"agree": 2, "disagree": 0}, "on_each_pair's_order": {"agree": 1, "disagree": 0}, "mean_difference": 0.07, "mean_absolute_difference_as_percent_of_the_mean_size": 14.7, "mean_absolute_difference_in_changes_between_members_as_percent_of_their_mean_size": 31.1}}}]}